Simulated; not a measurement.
{"formula": "Y5Sn3C", "space_group": "P6_3/mcm", "property": "Bader charges", "method": {"name": "r²SCAN, with Bader's analysis of the density", "program": "our DFT code", "known_error": "In our tests on over 100 crystals, our DFT code's and VASP's mean charges of an element differed by 0.01 e in the median, and by about 0.3 e at most, in perchlorates, where our DFT code's match a calculation with all the electrons."}, "notes": ["Sites are numbered by element in the order of the structure's list, and are given only where an element's atoms differ by 0.05 e or more.", "A Bader charge is not an oxidation state: in a salt it's usually smaller, and in an alloy it also counts how the atoms share the space.", "Our own script averages the atoms' charges, and gives any maximum of the density on a bond between two like atoms of a non-metal or metalloid to those atoms.", "Electrons between the atoms, as in an electride, count as an atom's unless the density has a maximum there.", "The values leave out spin–orbit coupling."], "caution": "The crystal's structure or ground state is in some doubt; see the notes after the results.", "structure": {"cell": {"a": 8.955, "c": 6.57}, "sites": [["Y", "4d", "1/3", "2/3", 0], ["Y", "6g", 0.2123, 0, 0.25], ["Sn", "6g", 0.5905, 0, 0.25], ["C", "2b", 0, 0, 0]], "relaxed_in": "r²SCAN", "starting_structure": "a guess, made by putting other elements into another crystal's structure, and relaxing or resizing it with learned potentials"}, "values": {"mean_charges_e": {"Y": 1.61, "Sn": -1.95, "C": -2.2}, "charges_of_unlike_sites_e": {"Y1": 1.49, "Y2": 1.69}, "mean_basin_volumes_Å3": {"Y": 17.1, "Sn": 41.0, "C": 19.6}}, "ground_state": {"method": "r²SCAN", "program": "our DFT code", "energy_above_hull_meV_per_atom": 17, "magnetic_order": "ferromagnetic", "kind_of_order_is_decided_in_this_method": false}, "notes_on_the_results": {"notes": ["The remaining notes are on the crystal's structure and ground state.", "The magnetic order is undecided, since a rougher run with opposed spins, which are slight within the atomic spheres, ended near or below parallel spins and wasn't followed up. DFT often gives a metal weak moments that the real one lacks, so this one's may not be real."]}, "run_times": {"this_property": ["Our DFT code, r²SCAN single point with Bader charges (18 atoms, 288 k-points, spin-polarised): 52 s on 16 vCPUs (AMD EPYC)."]}}